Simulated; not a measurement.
{"film": "amorphous In–Ga–Zn oxide (In:Ga:Zn = 2:1:3)", "defect": "one H in an oxygen vacancy", "series": "Single H atoms in oxygen vacancies in amorphous In–Ga–Zn oxide (In:Ga:Zn = 2:1:3), from site to site", "method": "Plane-wave PAW DFT in our DFT code, at the one k-point (¼, ¼, ¼) and at the film's own fixed lattice. r²SCAN found the structures, with the middle of a smooth cutoff at 330 eV in the searches and then at 540 eV. HSE06, DD-PBE0 and HISS are single points at those structures, at 510 eV. DD-PBE0 has 1/ε∞ = 0.26 of exact exchange, by the film's calculated ε∞, and HISS is a double range-separated hybrid. An even number of electrons was relaxed without spin, and then tested for a lower magnetic state in r²SCAN, but in the hybrids only at saddles with a narrow gap. \"HSE06, relaxed\" is no single point, but has each structure converged again in HSE06. At each charge DFT relaxed starting structures about the site, and for a full shell that stayed there a learned potential proposed more. The lowest form at the site was taken, which needn't be the lowest in the cell. Where hops were searched, it then settled, step by step, into any lower minimum that it reaches with its electrons kept, either over less than 0.2 eV or, if that minimum is no hop away, by a way no higher than its lowest hop. Values are for the settled form unless they say otherwise. Only forms with the H on metal were searched, and a hydroxyl beside trapped electrons may lie lower. Further electrons count as the defect's if a metal within 4.2 Å of the H has a good share of them, so their trap may be a new bond beside it. Some starts at −1 moved metals or an O by 1 to 3 Å to make room for one, and how fast such a form arises is unknown. The learned potential followed up only the first round of those starts, and only where that gave a new or lower form. A hop moves an O or H by over 1.5 Å to another site, or changes what an H is bonded to. It keeps any trapped electrons at every minimum and saddle on its way, and in r²SCAN has a barrier back of at least 0.15 eV. Its barrier is r²SCAN's highest saddle over the start, with no zero-point energy or correction for images. Where it has several, those within 0.1 eV of that one were tested too, and some lower ones, as where its prefactor is large. Its rate adds the waiting time over any of them that lengthens the wait by a quarter or more in some method. An untested one may still be the slowest. A rate is along that one way, and counts no time in any minimum but the start. A hop's end may fall further. A single hop may be undone, so these aren't the activation energies of diffusion. Climbing-image nudged elastic bands (NEBs) ran towards the likeliest neighbouring minima. A saddle was sought at each hump, and any that converged was relaxed down both sides, until saddles, or NEBs with no hump, joined the two ends, or a few rounds had run. The lowest hops found are given, with each sort of end in turn. Rates are from harmonic transition-state theory with quantum modes and no thermal expansion, times Skodje and Truhlar's tunnelling factor for a parabolic barrier. A prefactor is one saddle's rate divided by exp(−barrier/kT), so it includes the zero-point energy, which the barrier leaves out. Every method's rate has r²SCAN's prefactor, in which any other mode within 15 cm⁻¹ of zero counts as 15. The modes are the whole cell's, at the lower cutoff. Structures and charges are r²SCAN's. In, Ga and Zn count as bonded to O within 2.65, 2.35 and 2.5 Å, and to H within 2.45, 2.2 and 2.25. A bond to O is broken or made if it passes that by 0.15 Å on both sides. Coordinates are in Å from the O, the vacant site, the H or the middle of two H.", "film's_making": "The film is modelled by 7 cubic, periodic and stoichiometric cells of 162 atoms, with no surface and no hydrogen of their own. A learned potential cooled each from a melt, at 10 K/ps from 1,900 to 700 K, at no pressure. 3 more of this film's cells were dropped for beginning to crystallise. r²SCAN relaxed the cells to zero pressure, though a cube keeps a shear stress of about 1 GPa, and aged them: it put a vacancy (neutral, and +2) or a proton at each O, or a hydride beside each metal atom, relaxed, undid that and relaxed again, and kept any form that was over 0.04 eV lower with no O–O or metal–metal bond. A wider search can still find lower ones. A sputtered or ALD film isn't made so, and its structure may differ.", "known_errors": "At 34 sites r²SCAN's search was repeated with twice the effort and another seed. Of their 50 lowest barriers, 37 stayed within 0.05 eV. The rest moved by a median of 24%, and three several-fold, mostly as the defect began in another form. At the full cutoff and with opposite finite differences, 12 hops' r²SCAN prefactors moved by 0.08 of a decade (root mean square; 20%), but the harmonic approximation itself wasn't tested. Converged again in cells eight times as large, in r²SCAN at the lower cutoff, 61 barriers moved by 0.10 eV (root mean square; 12% of their mean), and most where the defect rearranges the film widely. Nine more had saddles whose filled level lay over r²SCAN's conduction edge or within 0.3 eV of it, and at least four of those ionised. Even with their electrons kept at the defect, the nine fell by 25% on average (17% in HSE06 at those structures), and two by over 75%. At the same structures, 31 r²SCAN barriers differed in VASP by 0.05 eV (root mean square; 6%). Against the RPA at the same structures, 36 barriers of defects with H were on average 12% lower in r²SCAN, and 7 to 8% in HSE06 and DD-PBE0, while HISS's scattered by 12%. For 24 of bare vacancies, the root mean square difference was 5% in HSE06 and DD-PBE0, 10% in r²SCAN and 14% in HISS.", "lab_check": "We found no measured barrier or rate that is known to be this defect's, so these values are unchecked. Models of films' anneals and transistors' drift that were built on like calculations have missed their tests against measurements.", "cell": {"atoms": "In24 Ga12 Zn36 O90", "side_Å": 12.63, "film's_density_g/cm³": 6.06}, "site": "cell 4, site 84 (InGaZn2), an O that was chosen at random, apart from its cell's others", "charges": [{"charge": "+1", "start": {"vacant_O_site_in_the_perfect_film": {"its_metals_(and_how_many_O_each_has)": "Zn at 1.94 Å (5 O), Zn at 1.95 Å (5 O), Ga at 1.99 Å (5 O), In at 2.17 Å (6 O)", "Bader_charge_e": -1.3, "electron's_potential_energy_over_the_mean_at_O_eV": 0.26}, "hydrogen_is": "H on metal", "hydrogen": [{"nearest_O_Å": 2.719, "its_metals": "Zn at 1.74 Å (5 O), Zn at 1.76 Å (4 O), In at 2.27 Å (5 O)", "Bader_charge_e": -0.49}]}, "search": "36 relaxations at neighbouring places, 24 NEBs and 32 saddles", "ionising": "It can give electrons to the conduction band, as it becomes a hydroxyl. In r²SCAN the lowest such way found has its top 1.50 eV over the start. That is only an upper bound, and has no rate, since the band lies well over its true edge at this k-point. That way is lower than any hop that was found at this charge, so in r²SCAN it would probably ionise first.", "hops": [{"hop": "from H on metal to a hydroxyl", "saddles_on_the_way": 1, "H_moves_Å": [2.0], "film's_change": {"furthest_move": "Zn by 0.91 Å", "move_over_0.5_Å": "2 Zn", "bonds_broken": "5 Zn–O", "bonds_made": "1 Zn–O"}, "saddle": {"its_unstable_mode_moves_most": "H", "hydrogen": [{"nearest_O_Å": 1.36, "next_O_Å": 2.66, "between_those_O_Å": 2.73, "nearest_O's_metals": "Ga at 1.88 Å (4 O), Zn at 2.11 Å (5 O), Zn at 2.12 Å (4 O), Zn at 2.40 Å (4 O)", "its_metals": "Zn at 1.82 Å (4 O), Zn at 1.97 Å (2 O)", "Bader_charge_e": 0.03}], "atoms_within_3.5_Å_of_the_moving_H_xyz": "H 0.00 0.00 0.00; O -0.38 -0.71 1.09; Zn -0.42 1.65 0.65; Zn 1.24 1.04 -1.13; Ga 1.21 -0.55 2.08; In -0.82 -0.89 -2.23; O 1.28 1.29 1.94; Zn -0.50 -2.64 0.23; O -2.00 -1.84 -0.79; Zn -2.79 -0.54 0.35; O 0.54 -2.44 -1.44; O -2.42 1.44 0.62; Zn 2.23 -1.92 -0.61; O 2.78 -0.17 -1.37; O 2.47 -1.57 1.28; Zn -1.47 -0.75 2.90; O -2.25 0.66 -2.48", "imaginary_wavenumber_cm⁻¹": 1362}, "end": {"hydrogen_is": "a hydroxyl", "hydrogen": [{"nearest_O_Å": 0.981, "next_O_Å": 2.54, "between_those_O_Å": 2.75, "nearest_O's_metals": "Ga at 1.89 Å (4 O), Zn at 2.05 Å (5 O), Zn at 2.15 Å (5 O)", "Bader_charge_e": 0.5}], "trapped_electrons": {"of_the_highest_filled_level": "Zn with 2 O has 16% (and gains 0.58 e), Zn with 2 O has 14% (and gains 0.60 e)", "closest_of_those_metals": "Zn–Zn at 2.38 Å, against 3.26 in the perfect film"}}, "end_over_the_start_eV": {"r²SCAN": 0.95, "HSE06": 0.92, "DD-PBE0": 0.93, "HISS": 0.98, "HSE06, relaxed": 0.92}, "barrier_eV": {"r²SCAN": 1.56, "HSE06": 1.67, "DD-PBE0": 1.69, "HISS": 1.87, "HSE06, relaxed": 1.67}, "barrier's_range_across_methods": {"eV": 0.31, "percent_of_their_mean": 18}, "zero-point_change_eV": -0.04, "rates": {"100 °C": {"prefactor_THz": 110.0, "log10_of_the_rate_per_second": {"r²SCAN": -7.0, "HSE06": -8.4, "DD-PBE0": -8.7, "HISS": -11.2, "HSE06, relaxed": -8.4}, "range_in_decades": 4.2, "H's_rate_over_D's": 4.3}, "250 °C": {"prefactor_THz": 36.0, "log10_of_the_rate_per_second": {"r²SCAN": -1.5, "HSE06": -2.5, "DD-PBE0": -2.7, "HISS": -4.4, "HSE06, relaxed": -2.5}, "range_in_decades": 3.0, "H's_rate_over_D's": 2.2}, "400 °C": {"prefactor_THz": 25.0, "log10_of_the_rate_per_second": {"r²SCAN": 1.7, "HSE06": 0.9, "DD-PBE0": 0.8, "HISS": -0.6, "HSE06, relaxed": 0.9}, "range_in_decades": 2.3, "H's_rate_over_D's": 1.8}}}, {"hop": "from H on metal to a hydroxyl", "saddles_on_the_way": 1, "H_moves_Å": [2.42], "film's_change": {"furthest_move": "Zn by 0.86 Å", "move_over_0.5_Å": "2 Zn and 1 O", "bonds_broken": "6 Zn–O", "bonds_made": "1 Zn–O"}, "saddle": {"its_unstable_mode_moves_most": "H", "hydrogen": [{"nearest_O_Å": 1.523, "its_metals": "Zn at 1.62 Å (2 O), Zn at 1.82 Å (3 O)", "Bader_charge_e": -0.06}], "atoms_within_3.5_Å_of_the_moving_H_xyz": "H 0.00 0.00 0.00; O -0.23 1.32 0.72; Zn -0.58 -1.31 0.75; Zn 1.22 -0.90 -1.01; Zn 0.88 2.07 -0.69; O -0.01 0.83 -2.30; O 2.31 0.65 -0.60; Ga -1.68 0.12 -2.17; O -2.50 -0.99 0.98; O 1.38 -1.04 2.36; Zn 0.19 1.54 2.58; Zn 2.80 -0.13 1.18; In -2.36 1.90 0.58; O -3.11 0.85 -1.18; O -0.40 -3.03 1.57", "imaginary_wavenumber_cm⁻¹": 991}, "end": {"hydrogen_is": "a hydroxyl", "hydrogen": [{"nearest_O_Å": 0.974, "next_O_Å": 2.46, "between_those_O_Å": 2.84, "nearest_O's_metals": "Zn at 1.96 Å (4 O), Zn at 1.98 Å (5 O), In at 2.40 Å (6 O)", "Bader_charge_e": 0.53}], "trapped_electrons": {"of_the_highest_filled_level": "Zn with 2 O has 16% (and gains 0.69 e), Zn with 2 O has 15% (and gains 0.52 e)", "closest_of_those_metals": "Zn–Zn at 2.40 Å, against 3.26 in the perfect film"}}, "end_over_the_start_eV": {"r²SCAN": 0.62, "HSE06": 0.56, "DD-PBE0": 0.57, "HISS": 0.62, "HSE06, relaxed": 0.56}, "barrier_eV": {"r²SCAN": 1.68, "HSE06": 1.76, "DD-PBE0": 1.78, "HISS": 1.88, "HSE06, relaxed": 1.76}, "barrier's_range_across_methods": {"eV": 0.2, "percent_of_their_mean": 11}, "zero-point_change_eV": 0.0, "rates": {"100 °C": {"prefactor_THz": 34.0, "log10_of_the_rate_per_second": {"r²SCAN": -9.1, "HSE06": -10.2, "DD-PBE0": -10.5, "HISS": -11.8, "HSE06, relaxed": -10.2}, "range_in_decades": 2.7, "H's_rate_over_D's": 2.1}, "250 °C": {"prefactor_THz": 25.0, "log10_of_the_rate_per_second": {"r²SCAN": -2.8, "HSE06": -3.5, "DD-PBE0": -3.7, "HISS": -4.7, "HSE06, relaxed": -3.5}, "range_in_decades": 1.9, "H's_rate_over_D's": 1.7}, "400 °C": {"prefactor_THz": 23.0, "log10_of_the_rate_per_second": {"r²SCAN": 0.8, "HSE06": 0.2, "DD-PBE0": 0.1, "HISS": -0.7, "HSE06, relaxed": 0.2}, "range_in_decades": 1.5, "H's_rate_over_D's": 1.5}}}, {"hop": "H moves among the metals", "saddles_on_the_way": 1, "H_moves_Å": [4.05], "film's_change": {"furthest_move": "Zn by 0.81 Å", "move_over_0.5_Å": "1 Zn", "bonds_broken": "2 Zn–O"}, "saddle": {"its_unstable_mode_moves_most": "H", "hydrogen": [{"nearest_O_Å": 2.381, "its_metals": "Zn at 1.60 Å (3 O)", "Bader_charge_e": -0.38}], "atoms_within_3.5_Å_of_the_moving_H_xyz": "H 0.00 0.00 0.00; Zn 1.08 0.32 1.13; O -0.32 1.95 1.33; Ga -1.78 0.84 1.34; O 0.64 -2.28 0.27; Ga -0.10 2.44 -0.47; O -2.16 -0.96 1.41; O 2.77 0.09 0.10; O -2.55 1.13 -0.33; O -0.67 1.75 -2.12; O -1.62 -1.42 -1.99; Zn -0.34 -2.78 -1.29; Zn 2.47 -1.81 0.71; Zn 2.62 -0.05 -1.79; In -0.89 -2.63 1.60; In -3.21 -0.82 -0.52; In -0.57 0.04 -3.37; O 1.62 3.01 -0.53", "imaginary_wavenumber_cm⁻¹": 229}, "end": {"hydrogen_is": "H on metal", "hydrogen": [{"nearest_O_Å": 2.419, "its_metals": "Ga at 1.67 Å (4 O), Zn at 2.05 Å (4 O), Zn at 2.15 Å (4 O)", "Bader_charge_e": -0.47}]}, "end_over_the_start_eV": {"r²SCAN": 1.42, "HSE06": 1.49, "DD-PBE0": 1.51, "HISS": 1.69, "HSE06, relaxed": 1.49}, "barrier_eV": {"r²SCAN": 2.31, "HSE06": 2.39, "DD-PBE0": 2.4, "HISS": 2.51, "HSE06, relaxed": 2.39}, "barrier's_range_across_methods": {"eV": 0.19, "percent_of_their_mean": 8}, "zero-point_change_eV": 0.0, "rates": {"100 °C": {"prefactor_THz": 6.0, "log10_of_the_rate_per_second": {"r²SCAN": -18.5, "HSE06": -19.5, "DD-PBE0": -19.6, "HISS": -21.1, "HSE06, relaxed": -19.4}, "range_in_decades": 2.6, "H's_rate_over_D's": 1.2}, "250 °C": {"prefactor_THz": 6.4, "log10_of_the_rate_per_second": {"r²SCAN": -9.5, "HSE06": -10.2, "DD-PBE0": -10.3, "HISS": -11.3, "HSE06, relaxed": -10.2}, "range_in_decades": 1.9, "H's_rate_over_D's": 1.2}, "400 °C": {"prefactor_THz": 6.7, "log10_of_the_rate_per_second": {"r²SCAN": -4.5, "HSE06": -5.1, "DD-PBE0": -5.1, "HISS": -5.9, "HSE06, relaxed": -5.0}, "range_in_decades": 1.5, "H's_rate_over_D's": 1.1}}}]}], "note_on_the_runs": "A run of rough relaxations has up to four, with the time of all and the steps of the longest.", "run_times": ["rough r²SCAN relaxations of a search, in our DFT code, 9 runs (162 atoms): 460 to 1,340 s each on 4 vCPUs (AMD EPYC, Intel Xeon).", "rough r²SCAN bands, with their saddles and descents, in our DFT code, 20 runs (162 atoms): 77 to 2,458 s each on 8 vCPUs (AMD EPYC, Intel Xeon).", "rough r²SCAN bands, with their saddles and descents, in our DFT code, 4 runs (162 atoms): 1,108 to 3,654 s each on 4 vCPUs (AMD EPYC, Intel Xeon).", "r²SCAN saddle search and single point, in our DFT code, 4 runs (162 atoms): 176 to 239 s each on 8 vCPUs (AMD EPYC).", "single points in HSE06, DD-PBE0, HISS, with the search for lower states, in our DFT code, 6 runs (162 atoms): 559 to 2,377 s each on 16 vCPUs (AMD EPYC, Intel Xeon).", "HSE06 saddle search and single point, in our DFT code, 3 runs (162 atoms): 700 to 1,642 s each on 16 vCPUs (AMD EPYC, Intel Xeon).", "r²SCAN relaxation and single point, in our DFT code, 3 runs (162 atoms): 142 to 237 s each on 8 vCPUs (AMD EPYC, Intel Xeon).", "HSE06 relaxation and single point, in our DFT code, 2 runs (162 atoms): 353 to 749 s each on 16 vCPUs (AMD EPYC, Intel Xeon).", "the whole cell's rough r²SCAN force constants, by finite differences, in our DFT code, 4 runs (162 atoms): 12,812 to 23,020 s each on 4 vCPUs (AMD EPYC, Intel Xeon).", "HSE06 relaxation and single point, in our DFT code (162 atoms): 44 s on one H100."]}